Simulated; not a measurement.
{"material": "P6₃mc ZnS(0001)A [4H polytype] on Pnma ThSe₂(001)", "family": "junctions of semiconductors and insulators", "design": {"substrate": "ThSe2", "film": "ZnS P6_3mc", "fit": 1}, "method": "One abrupt interface between two stoichiometric slabs in vacuum, at 0 K, with the film strained to the substrate. Indices are on the axes of each space group's standard setting. Each crystal was relaxed beforehand in r²SCAN+rVV10 in VASP. The learned potential PET-MAD ranked its faces and endings, and with D3 chose the arrangement, and but for magnetic metals and some other magnets set the film's thinning and inner displacements and each slab's far face, which DFT holds as they are. r²SCAN+rVV10 in our DFT code (PAW, 480 eV, dipole correction) relaxed up to 6 Å on each side of the interface, and the same atoms of each slab alone, for up to three pairs of endings. The values are those of the pair with the highest work of separation less the cost of its two cuts, which is the potential's less what the bare slabs gain in DFT. Band edges are those of the unstrained bulk crystals in HSE06, plus any spin–orbit shift from r²SCAN in VASP, lined up by the atoms' potentials in each slab's middle, and followed to the interface along any field there.", "check_against_measurements": {"summary": "The valence offsets were compared with published measurements on 103 pairs, whatever face was measured, and the conduction offsets on 40, many of them derived from measured gaps. They were 0.91 and 0.93 eV off (root mean square). Half of the valence offsets were within 0.38 eV, but 19 missed by over 1 eV, and the worst by 3.9 eV. Sorted afterwards, those with a face that is said to be made neutral by a partly filled plane, or with a warning of a field, did no better than predicting no change, and those with a gap of over 6 eV were about 1.2 eV off. The work and the dipole are unchecked. About a fifth of the library was added after this comparison: most of its magnets, ordered alloys and semimetals, every crystal of over 24 atoms, and those with Pr, Nd or a noble gas.", "properties": {"valence offset": {"bar": "missed, with a mean error in a change of 0.92 eV, against a bar of 0.35 and 1.76 for predicting no change", "least_change_taken_as_resolved": "0.95 eV"}, "conduction offset": {"bar": "missed, with a mean error in a change of 0.70 eV, against a bar of 0.35 and 1.42 for predicting no change", "least_change_taken_as_resolved": "0.95 eV"}}}, "warnings": ["Nothing tests how far the two crystals would react in time, or whether this interface could be grown. Other faces, endings or oxygen contents can give very different values."], "caution": "Some of these results are doubtful; see the notes after them.", "substrate": {"formula": "ThSe2", "space_group": "Pnma", "lattice_lengths_A": [7.611, 4.432, 9.085], "face": "(001)", "cells_in_the_ending": 1, "outer_planes_before_relaxing": "Se, Th at 0.4 Å, Se at 0.9 Å, Se at 2.1 Å", "on_the_relaxed_bare_face": "each element's outermost atom lies at a depth of 0.0 Å for Se and 1.4 Å for Th", "hse06_gap_eV": 1.05, "r2scan_rvv10_gap_without_spin_orbit_coupling_eV": 0.93, "spin_orbit_coupling_included": true, "bare_ionisation_energy_eV": 5.21, "bare_electron_affinity_eV": 4.16}, "film": {"formula": "ZnS", "space_group": "P6_3mc", "lattice_lengths_A": [3.796, 3.796, 12.425], "face": "(0001)A", "cells_in_the_ending": 4, "outer_planes_before_relaxing": "S, Zn₄ at 2.3 Å", "on_the_relaxed_bare_face": "each element's outermost atom lies at a depth of 0.0 Å for S and 1.5 Å for Zn", "note": "The lattice lengths are the unstrained crystal's, and the bare levels the strained film's.", "hse06_gap_eV": 3.44, "r2scan_rvv10_gap_without_spin_orbit_coupling_eV": 2.73, "spin_orbit_coupling_included": true, "bare_ionisation_energy_eV": 6.91, "bare_electron_affinity_eV": 3.47}, "fit": "8 cells of ZnS(0001)A on 3 of ThSe₂(001), with [11-20] along [100], in 101.2 Å² and 218 atoms; the film is strained by +1.1% and +0.2% in the plane and −0.4% along its normal", "values": {"valence_offset_eV": -1.76, "conduction_offset_eV": 0.63, "work_of_separation_J_per_m2": 0.89, "shortest_distance_across_A": 2.42, "interface_dipole_eV": -0.05, "alignment": "straddling (type I), with the lower conduction edge in ThSe₂ and the higher valence edge in ThSe₂"}, "standard_errors": {}, "definitions": {"valence_offset_eV": "The film's valence edge less the substrate's.", "conduction_offset_eV": "The film's conduction edge less the substrate's.", "work_of_separation_J_per_m2": "The energy to part the interface into two relaxed slabs, with the film still strained.", "shortest_distance_across_A": "The shortest distance between an atom of the substrate and one of the film.", "interface_dipole_eV": "How far joining raises the film's levels against the substrate's, from where a common vacuum level puts them."}, "search": ["the learned potential PET-MAD, with D3's dispersion, relaxed 32 placings of 2 pairs of endings, and has a work of separation of 1.05 J/m² for this one", "ThSe₂ ends, before relaxing and in one cell of its face, in Se, Th at 0.4 Å, Se at 0.9 Å, Se at 2.1 Å", "ZnS(0001)A is made neutral by a partly filled outer plane, and ends, before relaxing and in 4 cells of its face, in S, Zn₄ at 2.3 Å", "this ZnS is the 4H polytype, with four planes of anions to a repeat"], "other_endings": ["in the same DFT with ZnS ending in another arrangement of the same planes, which ranks 0.05 J/m² behind: valence offset −1.64 eV, conduction offset +0.75 eV, dipole +0.03 eV and work of separation 0.90 J/m², with a bare ionisation energy of 6.89 eV for ZnS and Zn–Se nearest across (its joined cell's furthest atom, of S, moved 3.42 Å; less sure, for a rearranged joined cell and a rearranged bare slab)"], "bonding": "shortest distance across 2.42 Å (Zn–Se, the film's atom first); contacts within 1.17 times their covalent radii and 0.7 Å of both atoms' shortest: Zn–Se 3.0 per nm² at 2.42–2.50 Å, S–Th 4.0 per nm² at 2.75–2.93 Å", "structure": {"cell_A": [[0.0, 7.611, 0.0], [-13.297, 0.0, 0.0], [0.0, 0.0, 60.48]], "symbols": "Se Th Se Se Th Se Se Th Se Se Th Se Se Th Se Se Th Se Se Th Se Se Th Se Se Th Se Se Th Se Se Th Se Se Th Se Se Th Se Se Th Se Se Th Se Se Th Se Se Th Se Se Th Se Se Th Se Se Th Se Se Th Se Se Th Se Se Th Se Se Th Se Se Th Se Se Th Se Se Th Se Se Th Se Se Th Se Se Th Se S S S Zn Zn Zn Zn S S S S Zn Zn Zn Zn S S S S Zn Zn Zn Zn S S S S Zn Zn Zn Zn S S S S Zn Zn Zn Zn S S S S Zn Zn Zn Zn S S S S Zn Zn Zn Zn S S S S Zn Zn Zn Zn S S S S Zn Zn Zn Zn S S S S Zn Zn Zn Zn S S S S Zn Zn Zn Zn S S S S Zn Zn Zn Zn S S S S Zn Zn Zn Zn S S S S Zn Zn Zn Zn S S S S Zn Zn Zn Zn S S S S Zn Zn Zn Zn S", "substrate_atoms": 90, "positions_from_the_learned_potential_A": [[-5.54, 3.44, 6.8], [-7.76, 1.97, 7.84], [-7.75, 6.5, 7.81], [-5.54, 1.01, 9.43], [-5.53, 5.76, 9.67], [-7.75, 3.66, 10.2], [-7.76, 7.39, 11.77], [-5.54, 1.92, 12.16], [-5.54, 4.87, 12.62], [-7.76, 2.74, 13.9], [-7.76, 5.69, 14.36], [-5.54, 0.22, 14.75], [-5.54, 4.02, 16.31], [-7.76, 1.89, 16.7], [-7.76, 6.54, 17.16], [-5.54, 1.07, 18.44], [-5.54, 5.72, 18.9], [-7.76, 3.59, 19.3], [-7.76, 7.39, 20.85], [-5.54, 1.92, 21.24], [-5.54, 4.87, 21.71], [-7.76, 2.74, 22.98], [-7.76, 5.69, 23.45], [-5.46, 0.22, 23.79], [-5.51, 4.09, 25.32], [-7.83, 2.04, 25.91], [-7.67, 6.74, 26.06], [-5.62, 1.22, 27.58], [-5.52, 5.81, 27.84], [-7.79, 3.84, 28.34], [-1.11, 3.44, 6.8], [-3.32, 1.97, 7.84], [-3.32, 6.5, 7.81], [-1.11, 1.01, 9.43], [-1.1, 5.76, 9.67], [-3.32, 3.66, 10.2], [-3.33, 7.39, 11.77], [-1.11, 1.92, 12.16], [-1.11, 4.87, 12.62], [-3.32, 2.74, 13.9], [-3.32, 5.69, 14.36], [-1.11, 0.22, 14.75], [-1.11, 4.02, 16.31], [-3.32, 1.89, 16.7], [-3.32, 6.54, 17.16], [-1.11, 1.07, 18.44], [-1.11, 5.72, 18.9], [-3.32, 3.59, 19.3], [-3.32, 7.39, 20.85], [-1.11, 1.92, 21.24], [-1.11, 4.87, 21.71], [-3.32, 2.74, 22.98], [-3.32, 5.69, 23.45], [-1.08, 0.24, 23.83], [-1.12, 3.85, 25.59], [-3.41, 1.89, 25.91], [-3.17, 6.61, 26.17], [-0.71, 1.06, 28.3], [-1.24, 5.68, 28.07], [-3.41, 3.59, 28.54], [-9.97, 3.44, 6.8], [-12.19, 1.97, 7.84], [-12.19, 6.5, 7.81], [-9.97, 1.01, 9.43], [-9.97, 5.76, 9.67], [-12.18, 3.66, 10.2], [-12.19, 7.39, 11.77], [-9.97, 1.92, 12.16], [-9.97, 4.87, 12.62], [-12.19, 2.74, 13.9], [-12.19, 5.69, 14.36], [-9.97, 0.22, 14.75], [-9.97, 4.02, 16.31], [-12.19, 1.89, 16.7], [-12.19, 6.54, 17.16], [-9.97, 1.07, 18.44], [-9.97, 5.72, 18.9], [-12.19, 3.59, 19.3], [-12.19, 7.39, 20.85], [-9.97, 1.92, 21.24], [-9.97, 4.87, 21.71], [-12.19, 2.74, 22.98], [-12.19, 5.69, 23.45], [-10.06, 0.23, 23.88], [-10.04, 4.08, 25.31], [-12.18, 1.79, 25.87], [-12.38, 6.54, 26.25], [-10.07, 1.23, 27.74], [-9.83, 5.89, 27.69], [-11.98, 4.29, 28.92], [-10.81, 3.15, 53.68], [-7.43, 1.21, 53.68], [-4.16, 3.08, 53.68], [-4.79, 5.02, 52.76], [-8.8, 7.31, 52.77], [-5.25, 1.21, 52.81], [-8.8, 2.73, 52.77], [-5.26, 5.02, 50.49], [-8.58, 6.92, 50.49], [-5.26, 1.21, 50.45], [-8.58, 3.11, 50.49], [-10.8, 3.13, 49.72], [-7.45, 1.21, 49.72], [-4.15, 3.1, 49.72], [-7.47, 5.02, 49.73], [-10.78, 3.1, 47.39], [-7.46, 1.2, 47.39], [-4.14, 3.1, 47.39], [-7.46, 5.01, 47.39], [-9.67, 1.2, 46.63], [-6.35, 6.91, 46.63], [-9.67, 5.01, 46.63], [-6.35, 3.1, 46.63], [-9.66, 1.2, 44.29], [-6.34, 6.91, 44.29], [-9.66, 5.01, 44.29], [-6.34, 3.1, 44.29], [-10.78, 3.1, 43.53], [-7.45, 1.2, 43.53], [-4.13, 3.1, 43.53], [-7.45, 5.01, 43.53], [-10.78, 3.1, 41.2], [-7.45, 1.2, 41.2], [-4.13, 3.1, 41.2], [-7.45, 5.01, 41.2], [-5.24, 5.01, 40.44], [-8.57, 6.91, 40.44], [-5.24, 1.2, 40.44], [-8.57, 3.1, 40.44], [-5.25, 5.01, 38.11], [-8.57, 6.91, 38.11], [-5.25, 1.2, 38.11], [-8.57, 3.11, 38.11], [-10.78, 3.11, 37.34], [-7.46, 1.2, 37.34], [-4.14, 3.11, 37.34], [-7.46, 5.01, 37.34], [-10.77, 3.12, 35.0], [-7.47, 1.24, 34.98], [-4.2, 3.09, 35.02], [-7.44, 4.97, 35.0], [-9.65, 1.26, 34.15], [-6.31, 6.92, 34.42], [-9.64, 5.01, 34.26], [-6.34, 3.09, 34.04], [-9.71, 1.36, 31.75], [-6.22, 6.91, 32.15], [-9.67, 5.0, 31.91], [-6.36, 3.09, 31.64], [-10.95, 3.28, 30.94], [-7.44, 1.02, 31.03], [-4.09, 3.12, 30.89], [-7.45, 5.15, 31.06], [-7.75, 6.88, 29.45], [-4.16, 6.96, 53.68], [-0.78, 5.02, 53.68], [-10.8, 6.89, 53.68], [-11.44, 1.21, 52.76], [-2.15, 3.5, 52.77], [-11.9, 5.02, 52.81], [-2.16, 6.54, 52.77], [-11.91, 1.21, 50.49], [-1.93, 3.11, 50.49], [-11.91, 5.02, 50.45], [-1.93, 6.92, 50.49], [-4.15, 6.93, 49.72], [-0.8, 5.01, 49.72], [-10.8, 6.9, 49.72], [-0.82, 1.21, 49.73], [-4.14, 6.91, 47.39], [-0.81, 5.01, 47.39], [-10.78, 6.91, 47.39], [-0.81, 1.2, 47.39], [-3.02, 5.01, 46.63], [-13.0, 3.1, 46.63], [-3.02, 1.2, 46.63], [-13.0, 6.91, 46.63], [-3.02, 5.01, 44.29], [-12.99, 3.1, 44.29], [-3.02, 1.2, 44.29], [-12.99, 6.91, 44.29], [-4.13, 6.91, 43.53], [-0.81, 5.01, 43.53], [-10.78, 6.91, 43.53], [-0.81, 1.2, 43.53], [-4.13, 6.91, 41.2], [-0.81, 5.01, 41.2], [-10.78, 6.91, 41.2], [-0.81, 1.2, 41.2], [-11.89, 1.2, 40.44], [-1.92, 3.1, 40.44], [-11.89, 5.01, 40.44], [-1.92, 6.91, 40.44], [-11.9, 1.2, 38.11], [-1.93, 3.11, 38.11], [-11.9, 5.01, 38.11], [-1.93, 6.91, 38.11], [-4.14, 6.91, 37.34], [-0.81, 5.01, 37.34], [-10.78, 6.91, 37.34], [-0.81, 1.2, 37.34], [-4.07, 6.94, 35.05], [-0.78, 4.99, 34.99], [-10.78, 6.95, 34.94], [-0.82, 1.17, 35.03], [-3.05, 4.97, 34.38], [-12.97, 3.03, 34.3], [-3.0, 1.26, 34.23], [-13.0, 6.93, 34.22], [-3.04, 4.92, 32.07], [-13.02, 2.93, 31.96], [-2.96, 1.33, 31.91], [-13.08, 6.95, 31.8], [-4.04, 6.94, 31.46], [-0.79, 4.9, 31.84], [-10.79, 6.97, 31.62], [-0.94, 1.27, 30.72], [-3.44, 6.88, 29.29]], "relaxed_positions_A": [[-5.54, 3.44, 6.8], [-7.76, 1.97, 7.84], [-7.75, 6.5, 7.81], [-5.54, 1.01, 9.43], [-5.53, 5.76, 9.67], [-7.75, 3.66, 10.2], [-7.76, 7.39, 11.77], [-5.54, 1.92, 12.16], [-5.54, 4.87, 12.62], [-7.76, 2.74, 13.9], [-7.76, 5.69, 14.36], [-5.54, 0.22, 14.75], [-5.54, 4.02, 16.31], [-7.76, 1.89, 16.7], [-7.76, 6.54, 17.16], [-5.54, 1.07, 18.44], [-5.54, 5.72, 18.9], [-7.76, 3.59, 19.3], [-7.76, 7.39, 20.85], [-5.54, 1.92, 21.24], [-5.54, 4.87, 21.71], [-7.76, 2.74, 22.98], [-7.76, 5.69, 23.45], [-5.46, 0.22, 23.79], [-5.53, 4.09, 25.34], [-7.85, 2.03, 25.93], [-7.72, 6.72, 26.07], [-5.66, 1.21, 27.6], [-5.56, 5.83, 27.85], [-7.81, 3.84, 28.33], [-1.11, 3.44, 6.8], [-3.32, 1.97, 7.84], [-3.32, 6.5, 7.81], [-1.11, 1.01, 9.43], [-1.1, 5.76, 9.67], [-3.32, 3.66, 10.2], [-3.33, 7.39, 11.77], [-1.11, 1.92, 12.16], [-1.11, 4.87, 12.62], [-3.32, 2.74, 13.9], [-3.32, 5.69, 14.36], [-1.11, 0.22, 14.75], [-1.11, 4.02, 16.31], [-3.32, 1.89, 16.7], [-3.32, 6.54, 17.16], [-1.11, 1.07, 18.44], [-1.11, 5.72, 18.9], [-3.32, 3.59, 19.3], [-3.32, 7.39, 20.85], [-1.11, 1.92, 21.24], [-1.11, 4.87, 21.71], [-3.32, 2.74, 22.98], [-3.32, 5.69, 23.45], [-1.06, 0.24, 23.85], [-1.14, 3.8, 25.64], [-3.5, 1.9, 25.89], [-3.22, 6.63, 26.16], [-0.63, 1.01, 28.37], [-1.29, 5.7, 28.05], [-3.41, 3.59, 28.54], [-9.97, 3.44, 6.8], [-12.19, 1.97, 7.84], [-12.19, 6.5, 7.81], [-9.97, 1.01, 9.43], [-9.97, 5.76, 9.67], [-12.18, 3.66, 10.2], [-12.19, 7.39, 11.77], [-9.97, 1.92, 12.16], [-9.97, 4.87, 12.62], [-12.19, 2.74, 13.9], [-12.19, 5.69, 14.36], [-9.97, 0.22, 14.75], [-9.97, 4.02, 16.31], [-12.19, 1.89, 16.7], [-12.19, 6.54, 17.16], [-9.97, 1.07, 18.44], [-9.97, 5.72, 18.9], [-12.19, 3.59, 19.3], [-12.19, 7.39, 20.85], [-9.97, 1.92, 21.24], [-9.97, 4.87, 21.71], [-12.19, 2.74, 22.98], [-12.19, 5.69, 23.45], [-10.08, 0.23, 23.87], [-10.09, 4.05, 25.35], [-12.22, 1.72, 25.8], [-12.39, 6.49, 26.25], [-10.1, 1.21, 27.7], [-9.87, 5.87, 27.71], [-12.04, 4.44, 29.11], [-10.79, 3.15, 53.72], [-7.41, 1.21, 53.71], [-4.14, 3.08, 53.72], [-4.77, 5.02, 52.8], [-8.78, 7.31, 52.8], [-5.23, 1.21, 52.85], [-8.79, 2.73, 52.8], [-5.24, 5.02, 50.53], [-8.56, 6.92, 50.53], [-5.24, 1.21, 50.49], [-8.56, 3.11, 50.53], [-10.78, 3.13, 49.75], [-7.43, 1.21, 49.75], [-4.13, 3.1, 49.75], [-7.45, 5.02, 49.77], [-10.77, 3.1, 47.43], [-7.44, 1.2, 47.43], [-4.12, 3.1, 47.43], [-7.44, 5.01, 47.43], [-9.65, 1.2, 46.66], [-6.33, 6.91, 46.66], [-9.65, 5.01, 46.66], [-6.33, 3.1, 46.66], [-9.65, 1.2, 44.33], [-6.32, 6.91, 44.33], [-9.65, 5.01, 44.33], [-6.32, 3.1, 44.33], [-10.76, 3.1, 43.56], [-7.44, 1.2, 43.56], [-4.11, 3.1, 43.56], [-7.44, 5.01, 43.56], [-10.76, 3.1, 41.24], [-7.44, 1.2, 41.24], [-4.11, 3.1, 41.24], [-7.44, 5.01, 41.24], [-5.23, 5.01, 40.47], [-8.55, 6.91, 40.47], [-5.23, 1.2, 40.47], [-8.55, 3.11, 40.47], [-5.23, 5.01, 38.14], [-8.56, 6.91, 38.14], [-5.23, 1.2, 38.14], [-8.56, 3.11, 38.14], [-10.77, 3.11, 37.37], [-7.44, 1.2, 37.37], [-4.12, 3.11, 37.37], [-7.44, 5.01, 37.37], [-10.75, 3.11, 35.05], [-7.45, 1.25, 35.02], [-4.18, 3.09, 35.05], [-7.42, 4.97, 35.04], [-9.63, 1.26, 34.18], [-6.3, 6.92, 34.43], [-9.62, 5.01, 34.31], [-6.33, 3.1, 34.06], [-9.68, 1.35, 31.79], [-6.19, 6.9, 32.17], [-9.64, 5.01, 31.97], [-6.34, 3.08, 31.66], [-10.94, 3.28, 31.03], [-7.41, 1.0, 31.04], [-4.07, 3.13, 30.89], [-7.44, 5.14, 31.06], [-7.78, 6.86, 29.47], [-4.14, 6.96, 53.72], [-0.76, 5.02, 53.71], [-10.79, 6.89, 53.72], [-11.42, 1.21, 52.8], [-2.13, 3.5, 52.8], [-11.88, 5.02, 52.85], [-2.14, 6.54, 52.8], [-11.89, 1.21, 50.53], [-1.92, 3.11, 50.53], [-11.89, 5.02, 50.49], [-1.92, 6.92, 50.53], [-4.13, 6.93, 49.75], [-0.79, 5.01, 49.75], [-10.78, 6.9, 49.75], [-0.8, 1.21, 49.77], [-4.12, 6.91, 47.43], [-0.79, 5.01, 47.43], [-10.77, 6.91, 47.43], [-0.79, 1.2, 47.43], [-3.0, 5.01, 46.66], [-12.98, 3.1, 46.66], [-3.0, 1.2, 46.66], [-12.98, 6.91, 46.66], [-3.0, 5.01, 44.33], [-12.97, 3.1, 44.33], [-3.0, 1.2, 44.33], [-12.97, 6.91, 44.33], [-4.11, 6.91, 43.56], [-0.79, 5.01, 43.56], [-10.76, 6.91, 43.56], [-0.79, 1.2, 43.56], [-4.11, 6.91, 41.24], [-0.79, 5.01, 41.24], [-10.76, 6.91, 41.24], [-0.79, 1.2, 41.24], [-11.87, 1.2, 40.47], [-1.9, 3.11, 40.47], [-11.87, 5.01, 40.47], [-1.9, 6.91, 40.47], [-11.88, 1.2, 38.14], [-1.91, 3.11, 38.14], [-11.88, 5.01, 38.14], [-1.91, 6.91, 38.14], [-4.12, 6.91, 37.37], [-0.79, 5.01, 37.37], [-10.77, 6.91, 37.37], [-0.79, 1.2, 37.37], [-4.05, 6.94, 35.08], [-0.76, 4.99, 35.04], [-10.75, 6.95, 35.0], [-0.81, 1.18, 35.08], [-3.02, 4.97, 34.37], [-12.96, 3.04, 34.34], [-2.99, 1.27, 34.25], [-12.99, 6.93, 34.28], [-2.96, 4.92, 32.07], [-13.01, 2.9, 32.03], [-2.95, 1.32, 31.93], [-13.04, 6.96, 31.9], [-4.01, 6.92, 31.46], [-0.7, 4.9, 31.75], [-10.76, 6.96, 31.65], [-0.92, 1.23, 30.77], [-3.47, 6.89, 29.29]], "largest_force_eV_per_A": 0.052}, "notes_on_the_results": {"warnings": ["ZnS's bare levels, and so the dipole, are those of its partly filled plane, and may be far from a real surface's. So may the line-up, where the crystals hardly bond.", "The joined cell has rearranged, moving an atom of S in ZnS by 3.3 Å, and another search could end elsewhere.", "Alone, the slab of ThSe₂ has rearranged, moving an atom of Se by 1.3 Å. Its bare levels are that slab's, and the work is measured against it.", "Alone, the slab of ZnS has rearranged, moving an atom of S by 2.3 Å. Its bare levels are that slab's, and the work is measured against it."]}, "run_times": ["structure search with the learned potential PET-MAD and D3 (218 atoms): 537 s on 16 vCPUs (AMD EPYC).", "r²SCAN+rVV10 potentials and edges of a bulk crystal in our DFT code, 2 runs (8 to 12 atoms): 7 s each on 16 vCPUs (AMD EPYC).", "HSE06 band edges of a bulk crystal in our DFT code, 2 runs (8 to 12 atoms): 12 to 20 s each on 16 vCPUs (AMD EPYC, Intel Xeon).", "r²SCAN+rVV10 relaxation of a slab in our DFT code, 5 runs (90 to 218 atoms): 85 to 1,428 s each on 16 vCPUs (Intel Xeon).", "r²SCAN+rVV10 single point of a slab in our DFT code, 2 runs (218 atoms): 273 to 418 s each on 60 vCPUs (Intel Xeon).", "r²SCAN+rVV10 single point of a slab in our DFT code, 3 runs (90 to 128 atoms): 128 to 251 s each on 16 vCPUs (Intel Xeon)."]}